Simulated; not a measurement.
{"material": "Pm-3m YMg(100) on R-3 BiI₃(0001)", "family": "metals on semiconductors and insulators", "design": {"substrate": "BiI3", "film": "YMg", "fit": 1}, "method": "One abrupt interface between two stoichiometric slabs in vacuum, at 0 K, with the film strained to the substrate. Indices are on the axes of each space group's standard setting. Each crystal was relaxed beforehand in r²SCAN+rVV10 in VASP. The learned potential PET-MAD ranked its faces and endings, and with D3 chose the arrangement, and but for magnetic metals and some other magnets set the film's thinning and inner displacements and each slab's far face, which DFT holds as they are. r²SCAN+rVV10 in our DFT code (PAW, 480 eV, dipole correction) relaxed up to 6 Å on each side of the interface, and the same atoms of each slab alone, for up to three pairs of endings. The values are those of the pair with the highest work of separation less the cost of its two cuts, which is the potential's less what the bare slabs gain in DFT. Band edges are those of the unstrained bulk crystals in HSE06, plus any spin–orbit shift, lined up by the atoms' potentials in each slab's middle, and followed to the interface along any field there. The spin–orbit shifts of BiI₃ are HSE06's own, on that build. They're how far the whole zone's edges move, against the mean potential, when the coupling is turned on.", "check_against_measurements": {"summary": "The barriers were compared with published measurements on 249 pairs, whatever face was measured and with a pair's two barriers related by its measured gap, and were 0.45 eV off for electrons and 0.53 for holes (root mean square), with the largest misses on wide gaps. Their differences between two substrates under one metal beat predicting none, though for electrons only narrowly without the gaps of over 5 eV, but those between two metals on one substrate didn't: they were 0.44 eV off against 0.38, though 70% of those measured at 0.2 eV or more had the right sign. The works were compared with those of 62 pairs, mostly from liquid drops on ceramics or glass and then raised by 28% (the median by which the solid metals' calculated surface energies exceed their liquids' measured surface tensions), and were 0.76 J/m² too high on average, most of all on nitrides, SiC and diamond, and their differences were worse than predicting none (1.04 against 0.54 J/m²). The dipole is unchecked. Where two metals' barriers were calculated to differ by 0.65 eV or more, the measured difference was typically a third of that, so a ranking of metals is the calculation's, and may not hold in real contacts. The 25 electron barriers that were calculated at 0.6 eV or less, with 1.5 eV or more for holes, were 0.5 eV too low on average. About a fifth of the library was added after this comparison: most of its magnets, ordered alloys and semimetals, every crystal of over 24 atoms, and those with Pr, Nd or a noble gas. Eleven electron barriers with those metals, seven of them Cr's, were then 0.77 eV off, or 0.43 without Cr on BN, which was 2.2 eV too low. Three more were stopped unfinished.", "properties": {"electron barrier": {"bar": "missed, with an error in a change of substrate of 0.63 eV, against a bar of 0.40 and 1.31 for predicting no change", "least_change_taken_as_resolved": "0.65 eV"}, "hole barrier": {"bar": "missed, with an error in a change of substrate of 0.80 eV, against a bar of 0.40 and 1.71 for predicting no change", "least_change_taken_as_resolved": "0.8 eV"}}, "failed": {"a barrier's change between two metals on one substrate": "an error of 0.44 eV, against a bar of 0.40 and 0.38 for predicting no change", "work of separation": "an error in a change of 1.04 J/m², against a bar of 0.45 and 0.54 for predicting no change"}}, "known_limit": "Against measurements of liquid metals on crystals with a gap, this method's works of separation did worse than predicting no change. They are those of ideal, clean faces, and can be many times the measured ones, above all on diamond, SiC and nitrides. Our DFT code often warns that a k-mesh, which is shifted off Γ, lacks the crystal's symmetry. For 107 bulk crystals with that warning, the HSE06 gaps were within 0.1 eV of VASP's. Its effect on the slabs is untested.", "warnings": ["Nothing tests how far the two crystals would react in time, or whether this interface could be grown. Other faces, endings or oxygen contents can give very different values."], "caution": "Some of these results are doubtful; see the notes after them.", "substrate": {"formula": "BiI3", "space_group": "R-3", "lattice_lengths_A": [7.559, 7.559, 20.903], "face": "(0001)", "cells_in_the_ending": 1, "outer_planes_before_relaxing": "I₃, Bi₂ at 1.8 Å", "on_the_relaxed_bare_face": "each element's outermost atom lies at a depth of 0.0 Å for I and 1.8 Å for Bi", "hse06_gap_eV": 1.8, "r2scan_rvv10_gap_without_spin_orbit_coupling_eV": 2.73, "spin_orbit_coupling_included": true, "bare_ionisation_energy_eV": 6.65, "bare_electron_affinity_eV": 4.85}, "film": {"formula": "YMg", "space_group": "Pm-3m", "lattice_lengths_A": [3.802, 3.802, 3.802], "face": "(100)", "cells_in_the_ending": 1, "outer_planes_before_relaxing": "Mg, Y at 1.9 Å", "on_the_relaxed_bare_face": "each element's outermost atom lies at a depth of 0.0 Å for Mg and 2.0 Å for Y", "note": "The lattice lengths are the unstrained crystal's, and the bare levels the strained film's.", "bare_work_function_eV": 3.6}, "fit": "10 cells of YMg(100) on 3 of BiI₃(0001), with [001] along [1-210], in 148.4 Å² and 152 atoms; the film is strained by +3.3% and −0.6% in the plane and −1.5% along its normal", "values": {"electron_barrier_eV": null, "hole_barrier_eV": null, "work_of_separation_J_per_m2": null, "shortest_distance_across_A": null, "interface_dipole_eV": null}, "standard_errors": {"electron_barrier_eV": null, "hole_barrier_eV": null, "interface_dipole_eV": null}, "definitions": {"electron_barrier_eV": "The substrate's conduction edge less the Fermi level.", "hole_barrier_eV": "The Fermi level less the substrate's valence edge.", "work_of_separation_J_per_m2": "The energy to part the interface into two relaxed slabs, with the film still strained.", "shortest_distance_across_A": "The shortest distance between an atom of the substrate and one of the film.", "interface_dipole_eV": "How far joining raises the film's levels against the substrate's, from where a common vacuum level puts them.", "standard_errors": "Rough allowances for tied endings, a field in a slab, charge in r²SCAN's bands or a semimetal's gap on the k-mesh. They aren't statistical, and leave out the method's own error."}, "search": ["BiI₃ ends, before relaxing and in one cell of its face, in I₃, Bi₂ at 1.8 Å", "YMg ends, before relaxing and in one cell of its face, in Mg, Y at 1.9 Å"], "other_endings": [], "bonding": null, "structure": {"cell_A": [[7.559, 0.0, 0.0], [-3.779, 19.638, 0.0], [0.0, 0.0, 48.0]], "symbols": "I I I Bi Bi I I I I I I Bi Bi I I I I I I Bi Bi I I I I I I Bi Bi I I I I I I Bi Bi I I I I I I Bi Bi I I I I I I Bi Bi I I I I I I Bi Bi I I I I I I Bi Bi I I I Y Mg Y Mg Y Mg Y Mg Y Mg Y Mg Y Mg Y Mg Y Mg Y Mg Y Mg Y Mg Y Mg Y Mg Y Mg Y Mg Y Mg Y Mg Y Mg Y Mg Y Mg Y Mg Y Mg Y Mg Y Mg Y Mg Y Mg Y Mg Y Mg Y Mg Y Mg Y Mg Y Mg Y Mg Y Mg Y Mg Y Mg Y Mg Y Mg Y Mg", "substrate_atoms": 72, "positions_from_the_learned_potential_A": [[1.26, 6.53, 7.37], [1.25, 2.19, 7.37], [5.05, 4.37, 7.37], [-3.78, 19.64, 9.17], [0.0, 4.37, 9.17], [2.52, 4.38, 10.97], [6.32, 2.17, 10.97], [6.28, 6.53, 10.97], [5.03, 4.34, 14.25], [5.02, 0.02, 14.25], [1.28, 2.19, 14.25], [0.0, 4.36, 16.04], [3.78, 2.18, 16.06], [6.31, 2.2, 17.86], [-1.24, 6.53, 17.86], [2.5, 4.36, 17.86], [1.3, 2.23, 21.17], [5.1, 4.45, 21.2], [5.09, 0.07, 21.16], [3.83, 2.23, 22.88], [-3.72, 19.63, 22.88], [2.63, 0.01, 24.9], [2.44, 4.48, 24.72], [6.37, 2.31, 24.84], [5.04, 13.08, 7.37], [5.03, 8.74, 7.37], [1.27, 10.91, 7.37], [3.78, 6.55, 9.17], [3.78, 10.91, 9.17], [-1.26, 10.93, 10.97], [2.54, 8.72, 10.97], [2.5, 13.08, 10.97], [1.25, 10.89, 14.25], [1.24, 6.56, 14.25], [5.06, 8.73, 14.25], [3.78, 10.91, 16.04], [0.0, 8.73, 16.06], [2.53, 8.75, 17.86], [2.54, 13.07, 17.86], [-1.28, 10.9, 17.86], [5.07, 8.78, 21.1], [1.28, 11.02, 21.12], [1.32, 6.66, 21.22], [0.08, 9.05, 22.76], [3.87, 6.68, 22.91], [-1.29, 6.9, 25.2], [-1.26, 11.01, 24.94], [2.62, 8.99, 24.66], [1.26, 19.62, 7.37], [1.25, 15.28, 7.37], [-2.51, 17.46, 7.37], [0.0, 13.09, 9.17], [0.0, 17.46, 9.17], [2.52, 17.47, 10.97], [-1.24, 15.26, 10.97], [-1.28, 19.63, 10.97], [-2.53, 17.43, 14.25], [5.02, 13.11, 14.25], [1.28, 15.28, 14.25], [0.0, 17.46, 16.04], [3.78, 15.27, 16.06], [-1.25, 15.3, 17.86], [-1.24, 19.62, 17.86], [2.5, 17.45, 17.86], [1.01, 15.49, 21.13], [-2.43, 17.58, 21.12], [4.98, 12.9, 20.92], [4.27, 15.11, 22.81], [-0.5, 13.78, 22.86], [2.62, 13.12, 24.65], [2.59, 17.36, 24.67], [-0.63, 15.17, 26.32], [-3.13, 19.01, 40.63], [2.54, 1.34, 38.84], [-3.13, 19.01, 36.98], [2.54, 1.33, 35.11], [-3.13, 19.01, 33.24], [2.56, 1.38, 31.49], [-3.16, 19.11, 29.7], [2.43, 1.3, 27.6], [0.65, 19.01, 40.63], [6.32, 1.34, 38.84], [0.65, 19.01, 36.98], [6.32, 1.33, 35.11], [0.65, 19.01, 33.24], [6.3, 1.4, 31.49], [0.67, 19.11, 29.61], [6.41, 1.31, 27.59], [0.65, 3.3, 40.63], [2.54, 5.26, 38.84], [0.65, 3.3, 36.98], [2.54, 5.26, 35.11], [0.65, 3.3, 33.24], [2.54, 5.28, 31.44], [0.65, 3.32, 29.58], [2.54, 5.16, 27.55], [4.43, 3.3, 40.63], [6.32, 5.26, 38.84], [4.43, 3.3, 36.98], [6.32, 5.26, 35.11], [4.43, 3.3, 33.24], [6.33, 5.28, 31.44], [4.43, 3.3, 29.56], [6.35, 5.04, 27.49], [0.65, 7.23, 40.63], [2.54, 9.19, 38.84], [0.65, 7.23, 36.98], [2.54, 9.19, 35.11], [0.65, 7.23, 33.24], [2.53, 9.11, 31.44], [0.66, 7.2, 29.47], [2.64, 9.25, 27.56], [4.43, 7.23, 40.63], [-1.24, 9.19, 38.84], [4.43, 7.23, 36.98], [-1.24, 9.19, 35.11], [4.43, 7.23, 33.24], [-1.22, 9.11, 31.45], [4.43, 7.17, 29.5], [-1.36, 9.27, 27.41], [0.65, 11.15, 40.63], [2.54, 13.12, 38.84], [0.65, 11.16, 36.98], [2.54, 13.12, 35.11], [0.65, 11.15, 33.24], [2.51, 13.19, 31.35], [0.66, 11.06, 29.58], [2.77, 12.74, 27.47], [4.43, 11.15, 40.63], [-1.24, 13.12, 38.84], [4.43, 11.16, 36.98], [-1.24, 13.12, 35.11], [4.43, 11.15, 33.24], [-1.19, 13.2, 31.3], [4.41, 11.05, 29.65], [-1.45, 12.63, 27.53], [0.65, 15.08, 40.63], [2.54, 17.05, 38.84], [0.65, 15.08, 36.98], [2.54, 17.04, 35.11], [0.65, 15.08, 33.24], [2.51, 16.97, 31.37], [0.67, 15.09, 29.23], [2.77, 17.49, 27.54], [4.43, 15.08, 40.63], [-1.24, 17.05, 38.84], [4.43, 15.08, 36.98], [-1.24, 17.04, 35.11], [4.43, 15.08, 33.24], [-1.19, 16.96, 31.3], [4.42, 15.09, 29.39], [-1.46, 17.61, 27.6]], "relaxed_positions_A": [[1.26, 6.53, 7.37], [1.25, 2.19, 7.37], [5.05, 4.37, 7.37], [-3.78, 19.64, 9.17], [0.0, 4.37, 9.17], [2.52, 4.38, 10.97], [6.32, 2.17, 10.97], [6.28, 6.53, 10.97], [5.03, 4.34, 14.25], [5.02, 0.02, 14.25], [1.28, 2.19, 14.25], [0.0, 4.36, 16.04], [3.78, 2.18, 16.06], [6.31, 2.2, 17.86], [-1.24, 6.53, 17.86], [2.5, 4.36, 17.86], [1.25, 2.46, 21.01], [5.18, 4.46, 21.3], [4.85, -0.07, 21.32], [3.37, 1.7, 23.02], [-3.26, 19.94, 22.91], [3.69, -0.35, 26.08], [2.43, 4.5, 24.74], [6.48, 2.28, 24.81], [5.04, 13.08, 7.37], [5.03, 8.74, 7.37], [1.27, 10.91, 7.37], [3.78, 6.55, 9.17], [3.78, 10.91, 9.17], [-1.26, 10.93, 10.97], [2.54, 8.72, 10.97], [2.5, 13.08, 10.97], [1.25, 10.89, 14.25], [1.24, 6.56, 14.25], [5.06, 8.73, 14.25], [3.78, 10.91, 16.04], [0.0, 8.73, 16.06], [2.53, 8.75, 17.86], [2.54, 13.07, 17.86], [-1.28, 10.9, 17.86], [5.09, 8.8, 21.17], [1.27, 11.0, 21.16], [1.35, 6.66, 21.24], [0.13, 8.97, 22.81], [4.02, 6.52, 22.96], [-1.29, 6.92, 25.4], [-1.27, 11.02, 24.88], [2.65, 8.98, 24.69], [1.26, 19.62, 7.37], [1.25, 15.28, 7.37], [-2.51, 17.46, 7.37], [0.0, 13.09, 9.17], [0.0, 17.46, 9.17], [2.52, 17.47, 10.97], [-1.24, 15.26, 10.97], [-1.28, 19.63, 10.97], [-2.53, 17.43, 14.25], [5.02, 13.11, 14.25], [1.28, 15.28, 14.25], [0.0, 17.46, 16.04], [3.78, 15.27, 16.06], [-1.25, 15.3, 17.86], [-1.24, 19.62, 17.86], [2.5, 17.45, 17.86], [0.97, 15.49, 21.26], [-2.44, 17.59, 21.08], [5.02, 12.92, 20.96], [4.2, 15.18, 22.78], [-0.53, 13.77, 22.98], [2.69, 13.16, 24.62], [3.39, 17.45, 24.83], [-0.41, 15.13, 26.35], [-3.18, 19.0, 40.69], [2.49, 1.33, 38.9], [-3.18, 19.0, 37.04], [2.49, 1.33, 35.17], [-3.18, 19.0, 33.3], [2.54, 1.33, 31.49], [-3.27, 19.09, 29.78], [2.22, 1.57, 27.72], [0.6, 19.0, 40.69], [6.27, 1.33, 38.9], [0.59, 19.0, 37.04], [6.27, 1.33, 35.17], [0.6, 19.0, 33.3], [6.2, 1.35, 31.54], [0.6, 19.14, 29.5], [6.56, 1.43, 27.57], [0.6, 3.29, 40.69], [2.49, 5.26, 38.9], [0.59, 3.29, 37.04], [2.49, 5.25, 35.17], [0.6, 3.29, 33.3], [2.51, 5.3, 31.5], [0.57, 3.33, 29.74], [2.41, 4.99, 27.56], [4.38, 3.29, 40.69], [6.27, 5.26, 38.9], [4.37, 3.29, 37.04], [6.27, 5.25, 35.17], [4.38, 3.29, 33.3], [6.25, 5.32, 31.51], [4.41, 3.35, 29.69], [6.42, 4.87, 27.48], [0.6, 7.22, 40.69], [2.49, 9.18, 38.9], [0.59, 7.22, 37.04], [2.49, 9.18, 35.17], [0.6, 7.22, 33.3], [2.5, 9.1, 31.48], [0.63, 7.19, 29.54], [2.45, 9.32, 27.54], [4.38, 7.22, 40.69], [-1.29, 9.18, 38.9], [4.37, 7.22, 37.04], [-1.29, 9.18, 35.17], [4.38, 7.22, 33.3], [-1.29, 9.09, 31.48], [4.39, 7.15, 29.48], [-1.24, 9.36, 27.46], [0.6, 11.15, 40.69], [2.49, 13.11, 38.9], [0.59, 11.15, 37.04], [2.49, 13.11, 35.17], [0.6, 11.14, 33.3], [2.46, 13.15, 31.45], [0.62, 11.05, 29.67], [2.77, 12.75, 27.46], [4.38, 11.15, 40.69], [-1.29, 13.11, 38.9], [4.37, 11.15, 37.04], [-1.29, 13.11, 35.17], [4.38, 11.14, 33.3], [-1.24, 13.15, 31.41], [4.37, 11.08, 29.67], [-1.49, 12.61, 27.51], [0.6, 15.07, 40.69], [2.49, 17.04, 38.9], [0.59, 15.07, 37.04], [2.49, 17.04, 35.17], [0.6, 15.07, 33.3], [2.4, 16.99, 31.41], [0.65, 15.0, 29.39], [2.79, 17.3, 27.65], [4.38, 15.07, 40.69], [-1.29, 17.04, 38.9], [4.37, 15.07, 37.04], [-1.29, 17.04, 35.17], [4.38, 15.07, 33.3], [-1.2, 17.01, 31.35], [4.39, 15.03, 29.53], [-1.7, 17.41, 27.6]], "largest_force_eV_per_A": 0.074}, "notes_on_the_results": {"warnings": ["The joined cell has rearranged, moving an atom of I in BiI₃ by 1.8 Å, and another search could end elsewhere.", "The crystals have begun to react or mix, and the values include that. These atoms have lost at least half of their shortest bonds to their own crystal, and are bonded to the other: 2 I of BiI₃ (from Bi to Mg).", "The comparison with measurements had no search of the whole zone, and took every spin–orbit shift from r²SCAN, so it doesn't test how the edges of BiI₃ are found here."], "why_null": "Values of electron_barrier_eV, hole_barrier_eV, interface_dipole_eV, work_of_separation_J_per_m2, shortest_distance_across_A and bonding that aren't known to be sound are left out."}, "run_times": ["structure search with the learned potential PET-MAD and D3 (152 atoms): 329 s on 16 vCPUs (AMD EPYC).", "r²SCAN+rVV10 potentials and edges of a bulk crystal in our DFT code (8 atoms): 7 s on 16 vCPUs (AMD EPYC).", "HSE06 band edges of a bulk crystal in our DFT code (8 atoms): 22 s on 16 vCPUs (AMD EPYC).", "r²SCAN+rVV10 relaxation of a slab in our DFT code, 3 runs (72 to 152 atoms): 68 to 1,400 s each on 16 vCPUs (Intel Xeon).", "r²SCAN+rVV10 single point of a slab in our DFT code, 3 runs (72 to 152 atoms): 43 to 545 s each on 16 vCPUs (AMD EPYC, Intel Xeon).", "HSE06 band edges of BiI₃, at listed points and over the zone, in our DFT code (8 atoms): 42 s on 16 vCPUs (AMD EPYC).", "HSE06 band edges of BiI₃ over the zone, without and with spin–orbit coupling, each started from r²SCAN, in our DFT code (8 atoms): 558 s on 16 vCPUs (Intel Xeon)."]}